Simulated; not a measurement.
{"series": "Paramagnetic Co on a site of a group-IV crystal, at the charge -2, with S = 3/2", "what_changes": "the host or the site, and with them perhaps the atom that holds the spin", "about": "These values are gathered from the members' own records, and the series may have further members that aren't given here. A pair of members is compared in the methods that have both. The methods disagree on it if two put it in opposite orders, each by more than any stated margin, and it's otherwise too close to tell if one is within that margin. Signs are counted likewise. A percentage is null where the mean size is within the margin. Agreement between methods doesn't show that they're right.", "quantities": [{"quantity": "the isotropic hyperfine coupling of ⁵⁹Co, in MHz", "methods_and_checks": ["These are calculated by DFT in VASP, in HSE06, a dielectric-dependent PBE0, r²SCAN and PBEsol, all at HSE06's static structure, with no spin–orbit coupling. Even in the hybrids, a small isotropic part can be off by tens of per cent or more for that reason, as each record's tests on radicals show. Each cell has one k-point. For the same spin density a coupling goes as 1/S. Against measured couplings, HSE06's median error in size was 7% for nuclei other than transition-metal guests' own, which passed our check, and 39% for those, which missed it: d³ and d⁵ ions were too small, and the d⁷ and d⁸ ions of Co, Ni and Cu too large."], "members": [{"member": "Co_C(-2) in diamond", "HSE06": -56.4, "DD-PBE0": -51.8, "PBEsol": -29.1}, {"member": "Co_Ge(-2) in germanium", "HSE06": -59.2, "DD-PBE0": -41.5, "PBEsol": -29.2}, {"member": "Co_Si(-2) in 3C-SiC", "note": "its own record has a further note", "HSE06": -82.4, "DD-PBE0": -74.6, "PBEsol": -37.3}, {"member": "Co_Si(-2) in 4H-SiC", "note": "on the hexagonal site of Si", "HSE06": -83.8, "DD-PBE0": -77.1, "PBEsol": -57.1}, {"member": "Co_Si(-2) in SiGe, ordered as zinc blende (the real alloy is random)", "HSE06": -62.2, "DD-PBE0": -47.5, "PBEsol": -30.6}, {"member": "Co_Si(-2) in silicon", "note": "its one k-point may be rough. In PBEsol this coupling differs between the one k-point and a mesh by 29% of the larger.", "HSE06": -63.4, "DD-PBE0": -47.9, "PBEsol": -19.7}]}, {"quantity": "the net spin in the space that is nearer to the guest than to any other atom, in electrons", "methods_and_checks": ["These are calculated by DFT in VASP, in HSE06, a dielectric-dependent PBE0, r²SCAN and PBEsol, all at HSE06's static structure, with no spin–orbit coupling. Even in the hybrids, a small isotropic part can be off by tens of per cent or more for that reason, as each record's tests on radicals show. Each cell has one k-point. For the same spin density a coupling goes as 1/S. Against measured couplings, HSE06's median error in size was 7% for nuclei other than transition-metal guests' own, which passed our check, and 39% for those, which missed it: d³ and d⁵ ions were too small, and the d⁷ and d⁸ ions of Co, Ni and Cu too large."], "members": [{"member": "Co_C(-2) in diamond", "HSE06": 2.023, "DD-PBE0": 1.914, "r²SCAN": 1.805, "PBEsol": 1.581}, {"member": "Co_Ge(-2) in germanium", "HSE06": 2.437, "DD-PBE0": 1.997, "r²SCAN": 2.128, "PBEsol": 1.724}, {"member": "Co_Si(-2) in 3C-SiC", "note": "its own record has a further note", "HSE06": 2.465, "DD-PBE0": 2.292, "r²SCAN": 2.15, "PBEsol": 1.424}, {"member": "Co_Si(-2) in 4H-SiC", "note": "on the hexagonal site of Si", "HSE06": 2.496, "DD-PBE0": 2.359, "r²SCAN": 2.296, "PBEsol": 2.018}, {"member": "Co_Si(-2) in SiGe, ordered as zinc blende (the real alloy is random)", "HSE06": 2.461, "DD-PBE0": 2.104, "r²SCAN": 2.182, "PBEsol": 1.758}, {"member": "Co_Si(-2) in silicon", "note": "its one k-point may be rough", "HSE06": 2.341, "DD-PBE0": 1.944, "r²SCAN": 1.992, "PBEsol": 1.218}], "agreement": {"margin": 0.02, "all methods": {"on_each_member's_sign": {"agree": 6, "disagree": 0}, "on_each_pair's_order": {"agree": 11, "disagree": 4}}, "DD-PBE0 against HSE06": {"on_each_member's_sign": {"agree": 6, "disagree": 0}, "on_each_pair's_order": {"agree": 14, "disagree": 0, "too_close_to_tell": 1}, "mean_difference": -0.269, "mean_absolute_difference_as_percent_of_the_mean_size": 11.3, "mean_absolute_difference_in_changes_between_members_as_percent_of_their_mean_size": 94.9}, "r²SCAN against HSE06": {"on_each_member's_sign": {"agree": 6, "disagree": 0}, "on_each_pair's_order": {"agree": 14, "disagree": 0, "too_close_to_tell": 1}, "mean_difference": -0.278, "mean_absolute_difference_as_percent_of_the_mean_size": 11.7, "mean_absolute_difference_in_changes_between_members_as_percent_of_their_mean_size": 38.6}, "PBEsol against HSE06": {"on_each_member's_sign": {"agree": 6, "disagree": 0}, "on_each_pair's_order": {"agree": 11, "disagree": 3, "too_close_to_tell": 1}, "mean_difference": -0.75, "mean_absolute_difference_as_percent_of_the_mean_size": 31.6, "mean_absolute_difference_in_changes_between_members_as_percent_of_their_mean_size": 184.9}}}]}